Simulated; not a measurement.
{"formula": "Sn4Bi", "space_group": "R-3m", "property": "Bader charges", "method": {"name": "r²SCAN+rVV10, with Bader's analysis of the density", "program": "our DFT code", "known_error": "In our tests on over 100 crystals, our DFT code's and VASP's mean charges of an element differed by 0.01 e in the median, and by about 0.3 e at most, in perchlorates, where our DFT code's match a calculation with all the electrons."}, "notes": ["A Bader charge is not an oxidation state: in a salt it's usually smaller, and in an alloy it also counts how the atoms share the space.", "Our own script averages the atoms' charges, and gives any maximum of the density on a bond between two like atoms of a non-metal or metalloid to those atoms.", "Electrons between the atoms, as in an electride, count as an atom's unless the density has a maximum there.", "The values leave out spin–orbit coupling."], "values": {"mean_charges_e": {"Sn": 0.01, "Bi": -0.03}, "mean_basin_volumes_Å3": {"Sn": 27.3, "Bi": 29.9}}, "structure": {"cell": {"a": 3.462, "c": 40.177}, "sites": [["Sn", "6c", 0, 0, 0.1992], ["Sn", "6c", 0, 0, 0.4029], ["Bi", "3a", 0, 0, 0]], "relaxed_in": "r²SCAN+rVV10", "starting_structure": "a guess, made by putting other elements into another crystal's structure, and relaxing or resizing it with learned potentials"}, "ground_state": {"method": "r²SCAN+rVV10", "program": "our DFT code", "energy_above_hull_meV_per_atom": 208, "magnetic_order": "none"}, "run_times": {"this_property": ["Our DFT code, r²SCAN+rVV10 single point with Bader charges (5 atoms, 675 k-points): 12 s on 4 vCPUs (AMD EPYC)."]}}